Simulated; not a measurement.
{"series": "Reactions of YCl3 in the gas: exchange at Y–Cl", "what_changes": "the other molecule", "about": "These values are gathered from the members' own records, and the series may have further members that aren't given here. A pair of members is compared in the methods that have both. The methods disagree on it if two put it in opposite orders, each by more than any stated margin, and it's otherwise too close to tell if one is within that margin. Signs are counted likewise. A percentage is null where the mean size is within the margin. Agreement between methods doesn't show that they're right.", "quantities": [{"quantity": "the reaction's enthalpy at 298 K, in kJ/mol", "methods_and_checks": ["Single points in def2-TZVPD in PySCF, on ωB97X-D3(BJ) structures (or in a few cases ωB97X-V's) that the learned potential OrbMol-v2 proposed, with harmonic thermal terms. Each is one reaction of free molecules in the gas, which was listed by rule, and the pair may react faster in another way. Against measurements on small molecules, ωB97M-V missed three of our five marks. Its reaction enthalpies are off by 7 kJ/mol on average (8%) in 27 cases with no transition metal, which passed, and by 20 (24%) in 14 with one, which missed. Its 16 rates of abstraction are off threefold on average, which passed. Its 12 other rates are off twentyfold, and their changes between like cases by 106%, which missed. The worst are its only two of transition metals: Ti(NMe2)4 with NH3 is ten million times too slow, for no known reason, and Fe(CO)4 with H2, which changes spin, 20,000 times too fast. Its 20 activation energies are off by 7 kJ/mol (42%), which missed. In that order CCSD(T), which lacks that Ti case, is off by 6%, 16%, elevenfold, eightfold and 21%. Four more cases have no calculated rate. Nearly all the rates are of silanes and germanes, and none is of Mo, W, Ru, Rh or Ir, nor of an exchange between centres, a silylation, an addition to an oxo or a transfer of O."], "members": [{"member": "YCl3 + (CH3)2NNH2 → Y(CH3N(CH3)NH)Cl2 + HCl", "note": "Its own record has doubts.", "ωB97M-V": 38.5, "PW6B95-D3(BJ)": 39.6, "PBE0-D3(BJ)": 40.6, "r²SCAN-D4": 40.8}, {"member": "YCl3 + (CH3)3CNH2 → Y((CH3)3CNH)Cl2 + HCl", "note": "Its own record has doubts.", "ωB97M-V": 109.3, "PW6B95-D3(BJ)": 109.9, "PBE0-D3(BJ)": 110.0, "r²SCAN-D4": 111.2}, {"member": "YCl3 + Al(C2H5)3 → Y(C2H5)Cl2 + Al(C2H5)2Cl", "note": "Its own record has doubts.", "ωB97M-V": 48.4, "PW6B95-D3(BJ)": 46.4, "PBE0-D3(BJ)": 47.4, "r²SCAN-D4": 45.2}, {"member": "YCl3 + Al(CH3)3 → Y(CH3)Cl2 + Al(CH3)2Cl", "note": "Its own record has doubts.", "ωB97M-V": 63.1, "PW6B95-D3(BJ)": 64.5, "PBE0-D3(BJ)": 63.7, "r²SCAN-D4": 64.4}, {"member": "YCl3 + Al(N(CH3)2)3 → Y(N(CH3)2)Cl2 + Al(N(CH3)2)2Cl", "note": "Its own record has doubts.", "ωB97M-V": 26.9, "PW6B95-D3(BJ)": 24.3, "PBE0-D3(BJ)": 20.8, "r²SCAN-D4": 23.1}, {"member": "YCl3 + AlH(CH3)2 → YHCl2 + Al(CH3)2Cl", "note": "Its own record has doubts.", "ωB97M-V": 55.6, "PW6B95-D3(BJ)": 60.8, "PBE0-D3(BJ)": 59.8, "r²SCAN-D4": 61.0}, {"member": "YCl3 + AlH3 → YHCl2 + AlH2Cl", "note": "Its own record has doubts.", "ωB97M-V": 65.0, "PW6B95-D3(BJ)": 69.8, "PBE0-D3(BJ)": 69.3, "r²SCAN-D4": 70.1}, {"member": "YCl3 + AlI3 → YCl2I + AlClI2", "note": "Its own record has doubts.", "ωB97M-V": -2.7, "PW6B95-D3(BJ)": -0.8, "PBE0-D3(BJ)": -0.2, "r²SCAN-D4": -2.5}, {"member": "YCl3 + BH3 → YHCl2 + BH2Cl", "note": "Its own record has doubts.", "ωB97M-V": 129.2, "PW6B95-D3(BJ)": 131.5, "PBE0-D3(BJ)": 129.5, "r²SCAN-D4": 134.1}, {"member": "YCl3 + CH3CH(CH3)OH → Y(CH3CH(CH3)O)Cl2 + HCl", "note": "Its own record has doubts.", "ωB97M-V": 27.0, "PW6B95-D3(BJ)": 27.9, "PBE0-D3(BJ)": 30.2, "r²SCAN-D4": 28.4}, {"member": "YCl3 + CH3OH → Y(CH3O)Cl2 + HCl", "note": "Its own record has doubts.", "ωB97M-V": 28.7, "PW6B95-D3(BJ)": 30.0, "PBE0-D3(BJ)": 32.5, "r²SCAN-D4": 29.6}, {"member": "YCl3 + H2O2 → Y(OOH)Cl2 + HCl", "ωB97M-V": 1.9, "PW6B95-D3(BJ)": 3.5, "PBE0-D3(BJ)": 7.5, "r²SCAN-D4": -1.4}, {"member": "YCl3 + HCOOH → Y(HCOO)Cl2 + HCl", "note": "Its own record has doubts.", "ωB97M-V": -51.8, "PW6B95-D3(BJ)": -49.0, "PBE0-D3(BJ)": -46.1, "r²SCAN-D4": -50.6}, {"member": "YCl3 + HI → YCl2I + HCl", "ωB97M-V": 9.4, "PW6B95-D3(BJ)": 7.1, "PBE0-D3(BJ)": 5.4, "r²SCAN-D4": 9.3}, {"member": "YCl3 + HN(CH3)2 → Y(N(CH3)2)Cl2 + HCl", "note": "Its own record has doubts.", "ωB97M-V": 107.6, "PW6B95-D3(BJ)": 106.3, "PBE0-D3(BJ)": 104.5, "r²SCAN-D4": 105.6}, {"member": "YCl3 + N2H4 → Y(NH2NH)Cl2 + HCl", "note": "Its own record has doubts.", "ωB97M-V": 44.8, "PW6B95-D3(BJ)": 46.8, "PBE0-D3(BJ)": 47.5, "r²SCAN-D4": 45.6}, {"member": "YCl3 + Si2Cl6 → Y(SiCl3)Cl2 + SiCl4", "note": "Its own record has doubts. ", "ωB97M-V": 52.9, "PW6B95-D3(BJ)": 54.4, "PBE0-D3(BJ)": 62.0, "r²SCAN-D4": 62.2}, {"member": "YCl3 + Si2H6 → YHCl2 + SiH3SiH2Cl", "ωB97M-V": 142.3, "PW6B95-D3(BJ)": 147.9, "PBE0-D3(BJ)": 146.7, "r²SCAN-D4": 151.6}, {"member": "YCl3 + SiH(CH3)3 → YHCl2 + SiCl(CH3)3", "ωB97M-V": 112.2, "PW6B95-D3(BJ)": 119.7, "PBE0-D3(BJ)": 117.3, "r²SCAN-D4": 121.0}, {"member": "YCl3 + SiH2Cl2 → Y(SiHCl2)Cl2 + HCl", "note": "Its own record has doubts. ", "ωB97M-V": 155.3, "PW6B95-D3(BJ)": 149.5, "PBE0-D3(BJ)": 147.9, "r²SCAN-D4": 158.6}, {"member": "YCl3 + SiH2Cl2 → YHCl2 + SiHCl3", "ωB97M-V": 133.3, "PW6B95-D3(BJ)": 139.7, "PBE0-D3(BJ)": 138.0, "r²SCAN-D4": 140.9}, {"member": "YCl3 + SiH2I2 → YCl2I + SiH2ClI", "ωB97M-V": -6.2, "PW6B95-D3(BJ)": -4.8, "PBE0-D3(BJ)": -3.8, "r²SCAN-D4": -4.8}, {"member": "YCl3 + SiH3N(CH3)2 → Y(N(CH3)2)Cl2 + SiH3Cl", "note": "Its own record has doubts.", "ωB97M-V": 68.0, "PW6B95-D3(BJ)": 64.1, "PBE0-D3(BJ)": 62.4, "r²SCAN-D4": 63.3}, {"member": "YCl3 + SiHCl3 → Y(SiCl3)Cl2 + HCl", "note": "Its own record has doubts. ", "ωB97M-V": 148.0, "PW6B95-D3(BJ)": 141.5, "PBE0-D3(BJ)": 141.0, "r²SCAN-D4": 151.5}, {"member": "YCl3 + Zn(C2H5)2 → Y(C2H5)Cl2 + Zn(C2H5)Cl", "ωB97M-V": 60.9, "PW6B95-D3(BJ)": 58.6, "PBE0-D3(BJ)": 59.2, "r²SCAN-D4": 59.9}], "agreement": {"margin": 4.0, "all methods": {"on_each_member's_sign": {"agree": 22, "disagree": 0, "too_close_to_tell": 3}, "on_each_pair's_order": {"agree": 275, "disagree": 1, "too_close_to_tell": 24}}, "PW6B95-D3(BJ) against ωB97M-V": {"on_each_member's_sign": {"agree": 23, "disagree": 0, "too_close_to_tell": 2}, "on_each_pair's_order": {"agree": 281, "disagree": 1, "too_close_to_tell": 18}, "mean_difference": 0.864, "mean_absolute_difference_as_percent_of_the_mean_size": 4.4, "mean_absolute_difference_in_changes_between_members_as_percent_of_their_mean_size": 6.4}, "PBE0-D3(BJ) against ωB97M-V": {"on_each_member's_sign": {"agree": 22, "disagree": 0, "too_close_to_tell": 3}, "on_each_pair's_order": {"agree": 277, "disagree": 1, "too_close_to_tell": 22}, "mean_difference": 1.02, "mean_absolute_difference_as_percent_of_the_mean_size": 5.8, "mean_absolute_difference_in_changes_between_members_as_percent_of_their_mean_size": 8.0}, "r²SCAN-D4 against ωB97M-V": {"on_each_member's_sign": {"agree": 23, "disagree": 0, "too_close_to_tell": 2}, "on_each_pair's_order": {"agree": 278, "disagree": 0, "too_close_to_tell": 22}, "mean_difference": 2.02, "mean_absolute_difference_as_percent_of_the_mean_size": 5.1, "mean_absolute_difference_in_changes_between_members_as_percent_of_their_mean_size": 7.3}}}, {"quantity": "the enthalpy of the fastest path's highest saddle over the free reactants at 298 K, in kJ/mol", "methods_and_checks": ["Single points in def2-TZVPD in PySCF, on ωB97X-D3(BJ) structures (or in a few cases ωB97X-V's) that the learned potential OrbMol-v2 proposed, with harmonic thermal terms. Each is one reaction of free molecules in the gas, which was listed by rule, and the pair may react faster in another way. Against measurements on small molecules, ωB97M-V missed three of our five marks. Its reaction enthalpies are off by 7 kJ/mol on average (8%) in 27 cases with no transition metal, which passed, and by 20 (24%) in 14 with one, which missed. Its 16 rates of abstraction are off threefold on average, which passed. Its 12 other rates are off twentyfold, and their changes between like cases by 106%, which missed. The worst are its only two of transition metals: Ti(NMe2)4 with NH3 is ten million times too slow, for no known reason, and Fe(CO)4 with H2, which changes spin, 20,000 times too fast. Its 20 activation energies are off by 7 kJ/mol (42%), which missed. In that order CCSD(T), which lacks that Ti case, is off by 6%, 16%, elevenfold, eightfold and 21%. Four more cases have no calculated rate. Nearly all the rates are of silanes and germanes, and none is of Mo, W, Ru, Rh or Ir, nor of an exchange between centres, a silylation, an addition to an oxo or a transfer of O."], "members": [{"member": "YCl3 + HCOOH → Y(HCOO)Cl2 + HCl", "note": "Its own record has doubts.", "ωB97M-V": -77.1, "PW6B95-D3(BJ)": -73.1, "PBE0-D3(BJ)": -79.0, "r²SCAN-D4": -87.9}, {"member": "YCl3 + Si2Cl6 → Y(SiCl3)Cl2 + SiCl4", "note": "Its own record has doubts.", "ωB97M-V": 51.1, "PW6B95-D3(BJ)": 39.6, "PBE0-D3(BJ)": 49.6, "r²SCAN-D4": 58.6}, {"member": "YCl3 + Si2H6 → Y(SiH3)Cl2 + SiH3Cl", "note": "Its own record has doubts.", "ωB97M-V": 98.4, "PW6B95-D3(BJ)": 88.8, "PBE0-D3(BJ)": 87.3, "r²SCAN-D4": 93.1}, {"member": "YCl3 + SiH2Cl2 → YHCl2 + SiHCl3", "ωB97M-V": 36.8, "PW6B95-D3(BJ)": 28.8, "PBE0-D3(BJ)": 29.6, "r²SCAN-D4": 33.0}, {"member": "YCl3 + SiH2I2 → YCl2I + SiH2ClI", "ωB97M-V": 11.0, "PW6B95-D3(BJ)": 1.2, "PBE0-D3(BJ)": 1.6, "r²SCAN-D4": 7.3}, {"member": "YCl3 + SiH4 → Y(SiH3)Cl2 + HCl", "note": "Its own record has doubts.", "ωB97M-V": 165.2, "PW6B95-D3(BJ)": 157.4, "PBE0-D3(BJ)": 141.8, "r²SCAN-D4": 149.0}], "agreement": {"margin": 4.0, "all methods": {"on_each_member's_sign": {"agree": 5, "disagree": 0, "too_close_to_tell": 1}, "on_each_pair's_order": {"agree": 15, "disagree": 0}}, "PW6B95-D3(BJ) against ωB97M-V": {"on_each_member's_sign": {"agree": 5, "disagree": 0, "too_close_to_tell": 1}, "on_each_pair's_order": {"agree": 15, "disagree": 0}, "mean_difference": -7.12, "mean_absolute_difference_as_percent_of_the_mean_size": 11.5, "mean_absolute_difference_in_changes_between_members_as_percent_of_their_mean_size": 5.7}, "PBE0-D3(BJ) against ωB97M-V": {"on_each_member's_sign": {"agree": 5, "disagree": 0, "too_close_to_tell": 1}, "on_each_pair's_order": {"agree": 15, "disagree": 0}, "mean_difference": -9.08, "mean_absolute_difference_as_percent_of_the_mean_size": 12.4, "mean_absolute_difference_in_changes_between_members_as_percent_of_their_mean_size": 9.4}, "r²SCAN-D4 against ωB97M-V": {"on_each_member's_sign": {"agree": 6, "disagree": 0}, "on_each_pair's_order": {"agree": 15, "disagree": 0}, "mean_difference": -5.38, "mean_absolute_difference_as_percent_of_the_mean_size": 10.8, "mean_absolute_difference_in_changes_between_members_as_percent_of_their_mean_size": 9.5}}}]}